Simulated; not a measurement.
{"formula": "Ba4LuSbO8", "space_group": "Cmmm", "property": "Bader charges", "method": {"name": "r²SCAN, with Bader's analysis of the density", "program": "our DFT code", "known_error": "In our tests on over 100 crystals, our DFT code's and VASP's mean charges of an element differed by 0.01 e in the median, and by about 0.3 e at most, in perchlorates, where our DFT code's match a calculation with all the electrons."}, "notes": ["Sites are numbered by element in the order of the structure's list, and are given only where an element's atoms differ by 0.05 e or more.", "A Bader charge is not an oxidation state: in a salt it's usually smaller, and in an alloy it also counts how the atoms share the space.", "Our own script averages the atoms' charges, and gives any maximum of the density on a bond between two like atoms of a non-metal or metalloid to those atoms.", "The values leave out spin–orbit coupling.", "The remaining notes are on the crystal's structure and ground state.", "The gap in r²SCAN is typically 20 to 30% too narrow, by our tests."], "values": {"mean_charges_e": {"Ba": 1.54, "Lu": 2.16, "Sb": 3.01, "O": -1.42}, "charges_of_unlike_sites_e": {"O1": -1.47, "O2": -1.4, "O3": -1.4}, "mean_basin_volumes_Å3": {"Ba": 24.1, "Lu": 11.2, "Sb": 8.8, "O": 14.8}}, "structure": {"cell": {"a": 5.889, "b": 13.503, "c": 5.909}, "sites": [["Ba", "4i", 0, 0.3524, 0], ["Ba", "4j", 0, 0.1477, 0.5], ["Lu", "2a", 0, 0, 0], ["Sb", "2c", 0.5, 0, 0.5], ["O", "4i", 0, 0.1636, 0], ["O", "4j", 0, 0.3498, 0.5], ["O", "8o", 0.2596, 0, 0.2646]], "relaxed_in": "r²SCAN", "starting_structure": "a guess, made by putting other elements into another crystal's structure, and relaxing or resizing it with learned potentials"}, "ground_state": {"method": "r²SCAN", "program": "our DFT code", "energy_above_hull_meV_per_atom": 0, "magnetic_order": "none"}, "run_times": {"this_property": ["Our DFT code, r²SCAN single point with Bader charges (14 atoms, 200 k-points): 20 s on 4 vCPUs (AMD EPYC)."]}}